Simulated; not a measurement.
{"material": "Pm-3m ScPt₃(100) on Pmn2₁ Cu₂CdSiS₄(010)", "family": "metals on semiconductors and insulators", "design": {"substrate": "Cu2CdSiS4", "film": "ScPt3", "fit": 1}, "method": "One abrupt interface between two stoichiometric slabs in vacuum, at 0 K, with the film strained to the substrate. Indices are on the axes of each space group's standard setting. Each crystal was relaxed beforehand in r²SCAN+rVV10 in VASP. The learned potential PET-MAD ranked its faces and endings, and with D3 chose the arrangement, and but for magnetic metals and some other magnets set the film's thinning and inner displacements and each slab's far face, which DFT holds as they are. r²SCAN+rVV10 in our DFT code (PAW, 480 eV, dipole correction) relaxed up to 6 Å on each side of the interface, and the same atoms of each slab alone, for up to three pairs of endings. The values are those of the pair with the highest work of separation less the cost of its two cuts, which is the potential's less what the bare slabs gain in DFT. Band edges are those of the unstrained bulk crystals in HSE06, plus any spin–orbit shift from r²SCAN in VASP, lined up by the atoms' potentials in each slab's middle, and followed to the interface along any field there.", "check_against_measurements": {"summary": "The barriers were compared with published measurements on 249 pairs, whatever face was measured and with a pair's two barriers related by its measured gap, and were 0.45 eV off for electrons and 0.53 for holes (root mean square), with the largest misses on wide gaps. Their differences between two substrates under one metal beat predicting none, though for electrons only narrowly without the gaps of over 5 eV, but those between two metals on one substrate didn't: they were 0.44 eV off against 0.38, though 70% of those measured at 0.2 eV or more had the right sign. The works were compared with those of 62 pairs, mostly from liquid drops on ceramics or glass and then raised by 28% (the median by which the solid metals' calculated surface energies exceed their liquids' measured surface tensions), and were 0.76 J/m² too high on average, most of all on nitrides, SiC and diamond, and their differences were worse than predicting none (1.04 against 0.54 J/m²). The dipole is unchecked. Where two metals' barriers were calculated to differ by 0.65 eV or more, the measured difference was typically a third of that, so a ranking of metals is the calculation's, and may not hold in real contacts. The 25 electron barriers that were calculated at 0.6 eV or less, with 1.5 eV or more for holes, were 0.5 eV too low on average. About a fifth of the library was added after this comparison: most of its magnets, ordered alloys and semimetals, every crystal of over 24 atoms, and those with Pr, Nd or a noble gas. Eleven electron barriers with those metals, seven of them Cr's, were then 0.77 eV off, or 0.43 without Cr on BN, which was 2.2 eV too low. Three more were stopped unfinished.", "properties": {"electron barrier": {"bar": "missed, with an error in a change of substrate of 0.63 eV, against a bar of 0.40 and 1.31 for predicting no change", "least_change_taken_as_resolved": "0.65 eV"}, "hole barrier": {"bar": "missed, with an error in a change of substrate of 0.80 eV, against a bar of 0.40 and 1.71 for predicting no change", "least_change_taken_as_resolved": "0.8 eV"}}, "failed": {"a barrier's change between two metals on one substrate": "an error of 0.44 eV, against a bar of 0.40 and 0.38 for predicting no change", "work of separation": "an error in a change of 1.04 J/m², against a bar of 0.45 and 0.54 for predicting no change"}}, "known_limit": "Against measurements of liquid metals on crystals with a gap, this method's works of separation did worse than predicting no change. They are those of ideal, clean faces, and can be many times the measured ones, above all on diamond, SiC and nitrides.", "warnings": ["Nothing tests how far the two crystals would react in time, or whether this interface could be grown. Other faces, endings or oxygen contents can give very different values."], "caution": "Some of these results are doubtful; see the notes after them.", "substrate": {"formula": "Cu2CdSiS4", "space_group": "Pmn2_1", "lattice_lengths_A": [7.579, 6.415, 6.223], "face": "(010)", "cells_in_the_ending": 1, "outer_planes_before_relaxing": "Cu₂S₂, SiS at 0.9 Å, CdS at 1.2 Å", "on_the_relaxed_bare_face": "each element's outermost atom lies at a depth of 0.0 Å for S, 0.7 Å for Cu, 1.0 Å for Si and 1.2 Å for Cd", "hse06_gap_eV": 2.36, "r2scan_rvv10_gap_without_spin_orbit_coupling_eV": 1.44, "spin_orbit_coupling_included": true, "bare_ionisation_energy_eV": 5.95, "bare_electron_affinity_eV": 3.59}, "film": {"formula": "ScPt3", "space_group": "Pm-3m", "lattice_lengths_A": [3.973, 3.973, 3.973], "face": "(100)", "cells_in_the_ending": 1, "outer_planes_before_relaxing": "ScPt, Pt₂ at 2.0 Å", "on_the_relaxed_bare_face": "each element's outermost atom lies at a depth of 0.0 Å for Sc and 0.0 Å for Pt", "note": "The lattice lengths are the unstrained crystal's, and the bare levels the strained film's.", "bare_work_function_eV": 4.6}, "fit": "6 cells of ScPt₃(100) on 2 of Cu₂CdSiS₄(010), with [010] along [100], in 94.3 Å² and 200 atoms; the film is strained by +4.4% and −4.6% in the plane and +0.7% along its normal", "values": {"electron_barrier_eV": 0.53, "hole_barrier_eV": 1.82, "work_of_separation_J_per_m2": 1.46, "shortest_distance_across_A": 2.34, "interface_dipole_eV": 0.47}, "standard_errors": {"work_of_separation_J_per_m2": 0.02, "electron_barrier_eV": 0.25, "hole_barrier_eV": 0.25, "interface_dipole_eV": 0.07}, "definitions": {"electron_barrier_eV": "The substrate's conduction edge less the Fermi level.", "hole_barrier_eV": "The Fermi level less the substrate's valence edge.", "work_of_separation_J_per_m2": "The energy to part the interface into two relaxed slabs, with the film still strained.", "shortest_distance_across_A": "The shortest distance between an atom of the substrate and one of the film.", "interface_dipole_eV": "How far joining raises the film's levels against the substrate's, from where a common vacuum level puts them.", "standard_errors": "Rough allowances for tied endings, a field in a slab, charge in r²SCAN's bands or a semimetal's gap on the k-mesh. They aren't statistical, and leave out the method's own error."}, "search": ["the learned potential PET-MAD, with D3's dispersion, relaxed 32 placings of 2 pairs of endings, and has a work of separation of 1.61 J/m² for this one", "Cu₂CdSiS₄ ends, before relaxing and in one cell of its face, in Cu₂S₂, SiS at 0.9 Å, CdS at 1.2 Å", "ScPt₃ ends, before relaxing and in one cell of its face, in ScPt, Pt₂ at 2.0 Å"], "other_endings": ["in the same DFT with ScPt₃ ending in Pt₂, ScPt at 2.0 Å, which ranks 0.03 J/m² behind: electron barrier 1.03 eV, hole barrier 1.32 eV, dipole +0.61 eV and work of separation 1.42 J/m², with a bare work function of 5.24 eV for ScPt₃ and Pt–S nearest across (its joined cell's furthest atom, of Cu, moved 1.11 Å; less sure, for the start of a reaction or of mixing)", "another pair of endings ties with the first, in this ranking or in the potential's alone, so its values could have come first"], "bonding": "shortest distance across 2.34 Å (Pt–S, the film's atom first); contacts within 1.17 times their covalent radii and 0.7 Å of both atoms' shortest: Pt–S 4.2 per nm² at 2.34–2.39 Å, Pt–Cu 5.3 per nm² at 2.46–2.79 Å, Sc–Cu 7.4 per nm² at 2.71–3.12 Å, Sc–S 3.2 per nm² at 2.88–2.97 Å, Sc–Si 1.1 per nm² at 3.24 Å, Sc–Cd 1.1 per nm² at 3.46 Å", "structure": {"cell_A": [[0.0, 7.579, 0.0], [-12.447, 0.0, 0.0], [0.0, 0.0, 50.4]], "symbols": "S S Cu Cu S Si Cd S S Cd Si S Cu Cu S S S S Cu Cu S Si Cd S S Cd Si S Cu Cu S S S S Cu Cu S Si Cd S S Cd Si S Cu Cu S S S S Cu Cu S Si Cd S S Cd Si S Cu Cu S S S S Cu Cu S Si Cd S S Cd Si S Cu Cu S S S S Cu Cu S Si Cd S S Cd Si S Cu Cu S S S S Cu Cu S Si Cd S S Cd Si S Cu Cu S S S S Cu Cu S Si Cd S S Cd Si S Cu Cu S S Pt Pt Sc Pt Pt Pt Sc Pt Pt Pt Sc Pt Pt Pt Sc Pt Pt Pt Sc Pt Pt Pt Sc Pt Pt Pt Sc Pt Pt Pt Sc Pt Pt Pt Sc Pt Pt Pt Sc Pt Pt Pt Sc Pt Pt Pt Sc Pt Pt Pt Sc Pt Pt Pt Sc Pt Pt Pt Sc Pt Pt Pt Sc Pt Pt Pt Sc Pt Pt Pt Sc Pt", "substrate_atoms": 128, "positions_from_the_learned_potential_A": [[-5.41, 1.71, 7.35], [-5.4, 5.88, 7.35], [-3.33, 1.84, 8.09], [-3.33, 5.73, 8.1], [-2.08, 7.58, 8.1], [-6.16, 0.0, 8.37], [-6.11, 3.8, 8.61], [-2.46, 3.79, 8.76], [-5.64, 0.0, 10.48], [-3.09, 0.0, 10.51], [-3.07, 3.79, 10.82], [-5.2, 3.79, 10.99], [-12.44, 1.86, 11.67], [-12.44, 5.73, 11.67], [-2.26, 2.07, 11.8], [-2.26, 5.52, 11.8], [-5.38, 1.7, 13.82], [-5.38, 5.88, 13.82], [-3.11, 1.91, 13.93], [-3.11, 5.67, 13.93], [-2.09, 0.0, 14.66], [-6.18, 0.0, 14.85], [-6.2, 3.79, 15.03], [-2.52, 3.79, 15.11], [-5.63, 0.0, 16.92], [-3.09, 0.0, 16.99], [-3.07, 3.79, 17.17], [-5.2, 3.79, 17.36], [-0.0, 1.88, 18.09], [-0.0, 5.7, 18.09], [-2.27, 2.09, 18.2], [-2.27, 5.49, 18.2], [-5.38, 1.7, 20.24], [-5.38, 5.88, 20.24], [-3.11, 1.91, 20.35], [-3.11, 5.67, 20.35], [-2.09, 0.0, 21.08], [-6.18, 0.0, 21.26], [-6.2, 3.79, 21.45], [-2.52, 3.79, 21.52], [-5.63, 0.0, 23.33], [-3.09, 0.0, 23.4], [-3.07, 3.79, 23.59], [-5.2, 3.79, 23.77], [-0.0, 1.88, 24.51], [-0.0, 5.7, 24.51], [-2.27, 2.09, 24.61], [-2.27, 5.49, 24.61], [-5.38, 1.68, 26.68], [-5.39, 5.87, 26.66], [-3.12, 1.91, 26.73], [-3.12, 5.7, 26.72], [-2.12, 0.01, 27.51], [-6.19, 7.56, 27.68], [-6.24, 3.78, 27.81], [-2.55, 3.81, 27.9], [-5.65, 7.49, 29.78], [-3.13, 0.06, 29.81], [-3.11, 3.82, 29.95], [-5.23, 3.69, 30.2], [-12.33, 1.86, 30.95], [-12.43, 5.66, 30.97], [-2.22, 2.16, 31.03], [-2.32, 5.51, 31.01], [-11.63, 1.71, 7.35], [-11.63, 5.88, 7.35], [-9.55, 1.84, 8.09], [-9.55, 5.73, 8.1], [-8.31, 7.58, 8.1], [-12.38, 0.0, 8.37], [-12.33, 3.8, 8.61], [-8.68, 3.79, 8.76], [-11.86, 0.0, 10.48], [-9.31, 0.0, 10.51], [-9.29, 3.79, 10.82], [-11.42, 3.79, 10.99], [-6.21, 1.86, 11.67], [-6.21, 5.73, 11.67], [-8.49, 2.07, 11.8], [-8.49, 5.52, 11.8], [-11.61, 1.7, 13.82], [-11.61, 5.88, 13.82], [-9.34, 1.91, 13.93], [-9.34, 5.67, 13.93], [-8.31, 0.0, 14.66], [-12.4, 0.0, 14.85], [-12.43, 3.79, 15.03], [-8.74, 3.79, 15.11], [-11.85, 0.0, 16.92], [-9.32, 0.0, 16.99], [-9.29, 3.79, 17.17], [-11.43, 3.79, 17.36], [-6.23, 1.88, 18.09], [-6.23, 5.7, 18.09], [-8.49, 2.09, 18.2], [-8.49, 5.49, 18.2], [-11.61, 1.7, 20.24], [-11.61, 5.88, 20.24], [-9.34, 1.91, 20.35], [-9.34, 5.67, 20.35], [-8.31, 0.0, 21.08], [-12.4, 0.0, 21.26], [-12.43, 3.79, 21.45], [-8.74, 3.79, 21.52], [-11.85, 0.0, 23.33], [-9.32, 0.0, 23.4], [-9.29, 3.79, 23.59], [-11.43, 3.79, 23.77], [-6.23, 1.88, 24.51], [-6.23, 5.7, 24.51], [-8.49, 2.09, 24.61], [-8.49, 5.49, 24.61], [-11.61, 1.68, 26.64], [-11.62, 5.9, 26.63], [-9.34, 1.93, 26.75], [-9.36, 5.67, 26.71], [-8.32, 7.57, 27.44], [-12.44, 7.57, 27.66], [-12.44, 3.79, 27.75], [-8.76, 3.82, 27.9], [-11.91, 7.55, 29.75], [-9.4, 0.19, 29.67], [-9.31, 3.86, 29.95], [-11.45, 3.79, 30.09], [-5.55, 1.66, 31.25], [-6.18, 5.61, 30.93], [-8.5, 2.17, 31.01], [-8.56, 5.62, 31.01], [-3.33, 3.63, 43.05], [-5.4, 5.53, 43.04], [-5.4, 3.63, 41.18], [-3.33, 5.52, 41.11], [-3.33, 3.63, 39.13], [-5.4, 5.53, 39.14], [-5.4, 3.62, 37.15], [-3.36, 5.52, 37.13], [-3.32, 3.63, 35.07], [-5.4, 5.5, 35.09], [-5.35, 3.69, 33.1], [-3.33, 5.59, 33.1], [-11.63, 3.63, 43.05], [-1.25, 5.53, 43.04], [-1.25, 3.63, 41.18], [-11.63, 5.52, 41.11], [-11.63, 3.63, 39.13], [-1.25, 5.53, 39.14], [-1.28, 3.63, 37.17], [-11.62, 5.52, 37.2], [-11.63, 3.63, 35.25], [-1.29, 5.52, 35.17], [-1.12, 3.64, 33.11], [-11.62, 5.54, 33.34], [-7.48, 3.63, 43.05], [-9.55, 5.53, 43.04], [-9.55, 3.63, 41.18], [-7.48, 5.52, 41.11], [-7.48, 3.63, 39.13], [-9.55, 5.53, 39.14], [-9.53, 3.63, 37.18], [-7.46, 5.54, 37.14], [-7.47, 3.63, 35.16], [-9.52, 5.51, 35.15], [-9.74, 3.59, 33.12], [-7.5, 5.46, 33.15], [-3.33, 7.42, 43.05], [-5.4, 1.74, 43.04], [-5.4, 7.42, 41.18], [-3.33, 1.74, 41.11], [-3.33, 7.42, 39.13], [-5.4, 1.74, 39.14], [-5.4, 7.43, 37.13], [-3.36, 1.74, 37.12], [-3.34, 7.43, 35.12], [-5.4, 1.75, 35.04], [-5.47, 7.36, 33.2], [-3.42, 1.64, 33.02], [-11.63, 7.42, 43.05], [-1.25, 1.74, 43.04], [-1.25, 7.42, 41.18], [-11.63, 1.74, 41.11], [-11.63, 7.42, 39.13], [-1.25, 1.74, 39.14], [-1.28, 7.42, 37.17], [-11.63, 1.74, 37.19], [-11.62, 7.42, 35.27], [-1.31, 1.75, 35.12], [-1.08, 7.42, 33.18], [-11.62, 1.71, 33.34], [-7.48, 7.42, 43.05], [-9.55, 1.74, 43.04], [-9.55, 7.42, 41.18], [-7.48, 1.74, 41.11], [-7.48, 7.42, 39.13], [-9.55, 1.74, 39.14], [-9.53, 7.42, 37.17], [-7.46, 1.73, 37.14], [-7.48, 7.42, 35.11], [-9.51, 1.74, 35.13], [-9.68, 7.4, 33.16], [-7.41, 1.78, 33.11]], "relaxed_positions_A": [[-5.41, 1.71, 7.35], [-5.4, 5.88, 7.35], [-3.33, 1.84, 8.09], [-3.33, 5.73, 8.1], [-2.08, 7.58, 8.1], [-6.16, 0.0, 8.37], [-6.11, 3.8, 8.61], [-2.46, 3.79, 8.76], [-5.64, 0.0, 10.48], [-3.09, 0.0, 10.51], [-3.07, 3.79, 10.82], [-5.2, 3.79, 10.99], [-12.44, 1.86, 11.67], [-12.44, 5.73, 11.67], [-2.26, 2.07, 11.8], [-2.26, 5.52, 11.8], [-5.38, 1.7, 13.82], [-5.38, 5.88, 13.82], [-3.11, 1.91, 13.93], [-3.11, 5.67, 13.93], [-2.09, 0.0, 14.66], [-6.18, 0.0, 14.85], [-6.2, 3.79, 15.03], [-2.52, 3.79, 15.11], [-5.63, 0.0, 16.92], [-3.09, 0.0, 16.99], [-3.07, 3.79, 17.17], [-5.2, 3.79, 17.36], [-0.0, 1.88, 18.09], [-0.0, 5.7, 18.09], [-2.27, 2.09, 18.2], [-2.27, 5.49, 18.2], [-5.38, 1.7, 20.24], [-5.38, 5.88, 20.24], [-3.11, 1.91, 20.35], [-3.11, 5.67, 20.35], [-2.09, 0.0, 21.08], [-6.18, 0.0, 21.26], [-6.2, 3.79, 21.45], [-2.52, 3.79, 21.52], [-5.63, 0.0, 23.33], [-3.09, 0.0, 23.4], [-3.07, 3.79, 23.59], [-5.2, 3.79, 23.77], [-0.0, 1.88, 24.51], [-0.0, 5.7, 24.51], [-2.27, 2.09, 24.61], [-2.27, 5.49, 24.61], [-5.4, 1.67, 26.67], [-5.4, 5.87, 26.66], [-3.14, 1.88, 26.74], [-3.14, 5.68, 26.74], [-2.12, -0.01, 27.5], [-6.2, 7.56, 27.71], [-6.25, 3.77, 27.82], [-2.55, 3.78, 27.89], [-5.65, 7.5, 29.8], [-3.13, 0.01, 29.82], [-3.14, 3.79, 29.94], [-5.26, 3.69, 30.18], [-12.39, 1.85, 31.03], [-12.45, 5.64, 31.04], [-2.27, 2.12, 31.02], [-2.33, 5.48, 31.01], [-11.63, 1.71, 7.35], [-11.63, 5.88, 7.35], [-9.55, 1.84, 8.09], [-9.55, 5.73, 8.1], [-8.31, 7.58, 8.1], [-12.38, 0.0, 8.37], [-12.33, 3.8, 8.61], [-8.68, 3.79, 8.76], [-11.86, 0.0, 10.48], [-9.31, 0.0, 10.51], [-9.29, 3.79, 10.82], [-11.42, 3.79, 10.99], [-6.21, 1.86, 11.67], [-6.21, 5.73, 11.67], [-8.49, 2.07, 11.8], [-8.49, 5.52, 11.8], [-11.61, 1.7, 13.82], [-11.61, 5.88, 13.82], [-9.34, 1.91, 13.93], [-9.34, 5.67, 13.93], [-8.31, 0.0, 14.66], [-12.4, 0.0, 14.85], [-12.43, 3.79, 15.03], [-8.74, 3.79, 15.11], [-11.85, 0.0, 16.92], [-9.32, 0.0, 16.99], [-9.29, 3.79, 17.17], [-11.43, 3.79, 17.36], [-6.23, 1.88, 18.09], [-6.23, 5.7, 18.09], [-8.49, 2.09, 18.2], [-8.49, 5.49, 18.2], [-11.61, 1.7, 20.24], [-11.61, 5.88, 20.24], [-9.34, 1.91, 20.35], [-9.34, 5.67, 20.35], [-8.31, 0.0, 21.08], [-12.4, 0.0, 21.26], [-12.43, 3.79, 21.45], [-8.74, 3.79, 21.52], [-11.85, 0.0, 23.33], [-9.32, 0.0, 23.4], [-9.29, 3.79, 23.59], [-11.43, 3.79, 23.77], [-6.23, 1.88, 24.51], [-6.23, 5.7, 24.51], [-8.49, 2.09, 24.61], [-8.49, 5.49, 24.61], [-11.61, 1.67, 26.63], [-11.62, 5.88, 26.62], [-9.35, 1.9, 26.75], [-9.36, 5.67, 26.75], [-8.34, 7.57, 27.51], [-12.43, 7.56, 27.67], [-12.45, 3.78, 27.77], [-8.76, 3.79, 27.91], [-11.93, 7.54, 29.75], [-9.41, 0.09, 29.78], [-9.32, 3.8, 29.98], [-11.45, 3.77, 30.06], [-5.55, 1.69, 31.3], [-6.1, 5.63, 31.04], [-8.46, 2.11, 31.04], [-8.52, 5.54, 31.05], [-3.32, 3.65, 43.08], [-5.39, 5.55, 43.07], [-5.39, 3.65, 41.21], [-3.32, 5.55, 41.14], [-3.32, 3.65, 39.17], [-5.39, 5.55, 39.17], [-5.39, 3.64, 37.17], [-3.35, 5.55, 37.17], [-3.3, 3.65, 35.12], [-5.38, 5.53, 35.14], [-5.35, 3.71, 33.15], [-3.3, 5.61, 33.13], [-11.62, 3.65, 43.08], [-1.25, 5.55, 43.07], [-1.24, 3.65, 41.21], [-11.62, 5.55, 41.14], [-11.62, 3.65, 39.17], [-1.24, 5.55, 39.17], [-1.27, 3.65, 37.19], [-11.62, 5.54, 37.22], [-11.61, 3.65, 35.26], [-1.27, 5.54, 35.2], [-1.1, 3.65, 33.17], [-11.58, 5.56, 33.34], [-7.47, 3.65, 43.08], [-9.54, 5.55, 43.07], [-9.54, 3.65, 41.21], [-7.47, 5.55, 41.14], [-7.47, 3.65, 39.17], [-9.54, 5.55, 39.17], [-9.53, 3.65, 37.19], [-7.45, 5.55, 37.18], [-7.46, 3.65, 35.18], [-9.5, 5.54, 35.19], [-9.67, 3.63, 33.2], [-7.46, 5.54, 33.19], [-3.32, 7.44, 43.08], [-5.39, 1.76, 43.07], [-5.39, 7.44, 41.21], [-3.32, 1.76, 41.14], [-3.32, 7.44, 39.17], [-5.39, 1.76, 39.17], [-5.39, 7.45, 37.16], [-3.34, 1.76, 37.17], [-3.31, 7.45, 35.15], [-5.38, 1.79, 35.09], [-5.41, 7.39, 33.25], [-3.39, 1.69, 33.06], [-11.62, 7.44, 43.08], [-1.25, 1.76, 43.07], [-1.24, 7.44, 41.21], [-11.62, 1.76, 41.14], [-11.62, 7.44, 39.17], [-1.24, 1.76, 39.17], [-1.27, 7.44, 37.19], [-11.63, 1.76, 37.21], [-11.6, 7.44, 35.29], [-1.28, 1.77, 35.18], [-1.07, 7.45, 33.23], [-11.58, 1.74, 33.34], [-7.47, 7.44, 43.08], [-9.54, 1.76, 43.07], [-9.54, 7.44, 41.21], [-7.47, 1.76, 41.14], [-7.47, 7.44, 39.17], [-9.54, 1.76, 39.17], [-9.53, 7.44, 37.2], [-7.45, 1.75, 37.18], [-7.47, 7.45, 35.17], [-9.49, 1.76, 35.18], [-9.64, 7.44, 33.23], [-7.41, 1.76, 33.15]], "largest_force_eV_per_A": 0.036}, "notes_on_the_results": {"warnings": ["The crystals have begun to react or mix, and the values include that. These atoms have lost at least half of their shortest bonds to their own crystal, and are bonded to the other: 1 S of Cu₂CdSiS₄ (from Cu to Pt)."]}, "run_times": ["structure search with the learned potential PET-MAD and D3 (200 atoms): 317 s on 16 vCPUs (Intel Xeon).", "r²SCAN+rVV10 potentials and edges of a bulk crystal in our DFT code (16 atoms): 8 s on 16 vCPUs (AMD EPYC).", "HSE06 band edges of a bulk crystal in our DFT code (16 atoms): 22 s on 16 vCPUs (AMD EPYC).", "r²SCAN+rVV10 relaxation of a slab in our DFT code, 5 runs (72 to 200 atoms): 47 to 892 s each on 16 vCPUs (AMD EPYC, Intel Xeon).", "r²SCAN+rVV10 single point of a slab in our DFT code, 2 runs (200 atoms): 367 to 977 s each on 60 vCPUs (Intel Xeon).", "r²SCAN+rVV10 single point of a slab in our DFT code, 3 runs (72 to 128 atoms): 50 to 186 s each on 16 vCPUs (AMD EPYC, Intel Xeon)."]}